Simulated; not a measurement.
{"formula": "MgIr3In2", "space_group": "P4/mmm", "property": "orbital make-up of the electronic states", "method": {"name": "r²SCAN, with Löwdin's projections of the states", "program": "our DFT code", "known_error": "In our tests on 61 crystals, our DFT code and VASP agreed within 0.05 eV on a centre and 1 point on a share nine times in ten, but another choice of orbitals often changes a share by 10 to 60% of itself, and typically moves a centre by 0.1 eV, or by 0.3 for an early metal's d and 0.7 for a metal's p."}, "notes": ["Our DFT code projects the states on free atoms' orbitals, made orthogonal by Löwdin's method, and our own script averages over energy, so counts and shares are approximate.", "A shell's centre is the mean energy of the middle 80% of its filled states, over all its element's atoms, and its marks are the means around their 10% and 90% points. Its count includes its share of the bonds, so a formally empty shell has one too.", "Energies are from the Fermi level, and states are counted down to −12 eV, or −17 for In 5s and In 5p. A shell may have gaps between its marks, so its centre is a mean and needn't be a level. Weight in a distant band can pull a mark far out, and the centre too.", "Densities of states are of both spins, and are converged to about 5%, except beside narrow peaks and in dips. Those at the Fermi level are averaged over about 0.1 eV, so beside a steep edge they take in its tail.", "The rest of the states lies in shells that aren't named, such as most elements' outer s, or in no orbital, as between the atoms. Most metals' empty p shells aren't projected on, so their neighbours' counts and shares take in part of that weight.", "These states are calculated without spin–orbit coupling, which would split In 5p and Ir 5d."], "values": {"filled_shells": {"Ir 5d": {"electrons_per_atom": 8.3, "centre_eV": -2.49, "lower_mark_eV": -4.6, "upper_mark_eV": -1.0}, "In 5s": {"electrons_per_atom": 1.0, "centre_eV": -7.05, "lower_mark_eV": -9.7, "upper_mark_eV": -3.9}, "In 5p": {"electrons_per_atom": 2.2, "centre_eV": -4.45, "lower_mark_eV": -8.2, "upper_mark_eV": -1.4}}, "states_at_the_fermi_level_per_eV_per_atom": 0.2, "mean_states_per_eV_per_atom_in_ranges_from_the_fermi_level": {"−1.5 to 0 eV": 0.79, "−0.3 to 0 eV": 0.23, "0 to 0.3 eV": 0.19, "0 to 1.5 eV": 0.36}, "shares_at_the_fermi_level_percent": {"Ir 5d": 69, "In 5p": 14, "In 5s": 1, "the rest": 15}, "states_at_the_fermi_level_per_eV_per_atom_of_its_element": {"Ir 5d": 0.28, "In 5s": 0.009, "In 5p": 0.085}}, "structure": {"cell": {"a": 3.188, "c": 9.474}, "sites": [["Mg", "1a", 0, 0, 0], ["Ir", "1d", 0.5, 0.5, 0.5], ["Ir", "2h", 0.5, 0.5, 0.1599], ["In", "2g", 0, 0, 0.3258]], "relaxed_in": "r²SCAN", "starting_structure": "a guess, made by putting other elements into a known structure and scaling its cell"}, "ground_state": {"method": "r²SCAN", "program": "our DFT code", "energy_above_hull_meV_per_atom": 49, "magnetic_order": "none"}, "notes_on_the_results": {"notes": ["Within 1.5 eV of the Fermi level the density of states, per eV and atom and averaged over about 0.1 eV, is highest (1.73) at the lower end of that range. Within 1.5 eV of the Fermi level it is lowest (0.17) at +0.30 eV."]}, "run_times": {"this_property": ["Our DFT code, r²SCAN single point with density of states (6 atoms, 484 k-points, 3,087-point k-mesh for the density of states): 27 s on 4 vCPUs (AMD EPYC)."]}}